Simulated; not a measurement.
{"formula": "Zr2V2Rh", "space_group": "I4/mmm", "property": "magnetic ground state among collinear orders", "method": {"name": "r²SCAN", "program": "dft", "known_error": "On metals of V to Ni other than oxides and halides in our tests, it told rightly whether a magnet has a net moment or is an antiferromagnet in 82 of 96, made strong magnets' net moments 14% too large on average, and gave moments to 13 of 22 that have no magnetic order. Its competing phases and elements may have used any of our builds. Put on one zero, their energies agreed within 0.13 meV per atom in nine of ten, but about one magnetic run in fifty ended in another state."}, "notes": ["The moments are spins alone, and a site's is that within a sphere whose radius is about 0.4 of its atom's shortest bond.", "Plain r²SCAN's moments in the antiferromagnetic metals that we tested were about right where the measured ones are large, but 1 to 2 μB too high where those are about 2 μB or less. Plain r²SCAN also gives moments, small or large, to many metals that have no magnetic order."], "caution": "Some of these results are doubtful; see the notes after them.", "structure": {"cell": {"a": 3.267, "c": 16.192}, "sites": [["Zr", "4e", 0, 0, 0.3987], ["V", "4e", 0, 0, 0.2081], ["Rh", "2a", 0, 0, 0]], "relaxed_in": "r²SCAN", "starting_structure": "a guess, made by putting other elements into a known structure and scaling its cell"}, "values": {"magnetic_order": "antiferromagnetic", "kind_of_order_is_decided_in_this_method": true, "net_moment_μB_per_formula_unit": 0.0, "site_moments_μB": {"Zr": [0.06, -0.06], "V": [1.47, -1.47]}, "list_of_orders": [{"order": "the ground state's order (spins opposed in half of the V–V pairs at 2.68 Å, all at 3.27 Å and all at 6.74 Å)", "energy_meV_per_magnetic_atom": -72}, {"order": "spins opposed in half of the V–V pairs at 2.68 Å, all at 3.27 Å and none at 6.74 Å", "energy_meV_per_magnetic_atom": -71}, {"order": "spins opposed in half of the V–V pairs at 2.68 Å, half at 3.27 Å and none at 6.74 Å", "energy_meV_per_magnetic_atom": -34}, {"order": "spins opposed in all of the V–V pairs at 2.68 Å, none at 3.27 Å and none at 6.74 Å", "energy_meV_per_magnetic_atom": -34}, {"order": "parallel spins (0.7 μB on V)", "energy_meV_per_magnetic_atom": 0}]}, "ground_state": {"method": "r²SCAN", "program": "dft", "energy_above_hull_meV_per_atom": 53}, "notes_on_the_results": {"notes": ["By their coarse meshes of k-points, the list's energies can be several meV off.", "Spins are opposed in half of the V–V pairs at 2.68 Å and in all at 3.27 Å.", "This is the lowest state found from 21 collinear starts. The list's distances and energies, per V, are from rougher runs with fewer k-points, on one structure close to the final one. With the two compared states relaxed and with the full k-points, this state lies 51 meV per V below parallel spins. The list leaves out further states, from −28 up.", "In its magnetic order, a distortion strains the crystal by up to 1.3%, which is averaged out in the structure that is given."]}}